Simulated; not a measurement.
{"series": "On α-AlF₃(01-12) at its fivefold site, one Al atom takes one THF after another", "what_changes": "their number", "about": "These values are gathered from the members' own records, and the series may have further members that aren't given here. A pair of members is compared in the methods that have both. The methods disagree on it if two put it in opposite orders, each by more than any stated margin, and it's otherwise too close to tell if one is within that margin. Signs are counted likewise. A percentage is null where the mean size is within the margin. Agreement between methods doesn't show that they're right.", "quantities": [{"quantity": "the energy of the whole removal from this site, in eV", "methods_and_checks": ["A model of a step in thermal atomic layer etching. Materials and reagents are varied systematically, so this pair needn't be a known or workable etch. Each value is the energy of its equation's right side less the left, so a large positive one is a very unfavourable step. What isn't in square brackets is a gas. Each gas is the one written molecule, though some would condense or form dimers, as those of Al and Ga do strongly. Plane-wave PAW DFT, with no zero-point terms. Learned potentials proposed the structures, r²SCAN+rVV10 converged them, and any other method is a single point on those. RPBE has no dispersion term, so can put a state that dispersion binds, as it does a large adsorbed molecule, far too high. This sort of step hasn't been checked against measurements on surfaces. With two or more ligands on the atom, one search alone can miss a far lower form. "], "members": [{"member": "1", "note": "[surface] + THF → [vacancy] + AlF₃(THF). In r²SCAN+rVV10 the vacancy can heal by 0.7 eV.", "r²SCAN+rVV10": 3.88, "HSE06-D3(BJ)": 3.55, "rev-vdW-DF2": 3.16, "RPBE": 1.99, "ωB97M-V": 3.72}, {"member": "2", "note": "[surface] + 2 THF → [vacancy] + AlF₃(THF)₂. In r²SCAN+rVV10 the vacancy can heal by 0.7 eV.", "r²SCAN+rVV10": 3.06, "HSE06-D3(BJ)": 2.88, "rev-vdW-DF2": 2.5, "RPBE": 1.83, "ωB97M-V": 2.92}], "agreement": {"margin": 0.03, "all methods but RPBE": {"on_each_member's_sign": {"agree": 2, "disagree": 0}, "on_each_pair's_order": {"agree": 1, "disagree": 0}}, "all methods": {"on_each_member's_sign": {"agree": 2, "disagree": 0}, "on_each_pair's_order": {"agree": 1, "disagree": 0}}, "HSE06-D3(BJ) against r²SCAN+rVV10": {"on_each_member's_sign": {"agree": 2, "disagree": 0}, "on_each_pair's_order": {"agree": 1, "disagree": 0}, "mean_difference": -0.255, "mean_absolute_difference_as_percent_of_the_mean_size": 7.3, "mean_absolute_difference_in_changes_between_members_as_percent_of_their_mean_size": 18.3}, "rev-vdW-DF2 against r²SCAN+rVV10": {"on_each_member's_sign": {"agree": 2, "disagree": 0}, "on_each_pair's_order": {"agree": 1, "disagree": 0}, "mean_difference": -0.64, "mean_absolute_difference_as_percent_of_the_mean_size": 18.4, "mean_absolute_difference_in_changes_between_members_as_percent_of_their_mean_size": 19.5}, "ωB97M-V against r²SCAN+rVV10": {"on_each_member's_sign": {"agree": 2, "disagree": 0}, "on_each_pair's_order": {"agree": 1, "disagree": 0}, "mean_difference": -0.15, "mean_absolute_difference_as_percent_of_the_mean_size": 4.3, "mean_absolute_difference_in_changes_between_members_as_percent_of_their_mean_size": 2.4}, "RPBE against r²SCAN+rVV10": {"on_each_member's_sign": {"agree": 2, "disagree": 0}, "on_each_pair's_order": {"agree": 1, "disagree": 0}, "mean_difference": -1.56, "mean_absolute_difference_as_percent_of_the_mean_size": 45.0, "mean_absolute_difference_in_changes_between_members_as_percent_of_their_mean_size": 80.5}}}, {"quantity": "the energy of the whole removal from the bulk crystal, in eV", "methods_and_checks": ["A model of a step in thermal atomic layer etching. Materials and reagents are varied systematically, so this pair needn't be a known or workable etch. Each value is the energy of its equation's right side less the left, so a large positive one is a very unfavourable step. What isn't in square brackets is a gas. Each gas is the one written molecule, though some would condense or form dimers, as those of Al and Ga do strongly. Plane-wave PAW DFT, with no zero-point terms. Learned potentials proposed the structures, r²SCAN+rVV10 converged them, and any other method is a single point on those. RPBE has no dispersion term, so can put a state that dispersion binds, as it does a large adsorbed molecule, far too high. This sort of step hasn't been checked against measurements on surfaces. With two or more ligands on the atom, one search alone can miss a far lower form. "], "members": [{"member": "1", "note": "[Al's share of the crystal] + THF → AlF₃(THF).", "r²SCAN+rVV10": 1.62, "HSE06-D3(BJ)": 1.45, "rev-vdW-DF2": 1.23, "RPBE": 0.57, "ωB97M-V": 1.51}, {"member": "2", "note": "[Al's share of the crystal] + 2 THF → AlF₃(THF)₂.", "r²SCAN+rVV10": 0.8, "HSE06-D3(BJ)": 0.78, "rev-vdW-DF2": 0.57, "RPBE": 0.4, "ωB97M-V": 0.72}], "agreement": {"margin": 0.03, "all methods but RPBE": {"on_each_member's_sign": {"agree": 2, "disagree": 0}, "on_each_pair's_order": {"agree": 1, "disagree": 0}}, "all methods": {"on_each_member's_sign": {"agree": 2, "disagree": 0}, "on_each_pair's_order": {"agree": 1, "disagree": 0}}, "HSE06-D3(BJ) against r²SCAN+rVV10": {"on_each_member's_sign": {"agree": 2, "disagree": 0}, "on_each_pair's_order": {"agree": 1, "disagree": 0}, "mean_difference": -0.095, "mean_absolute_difference_as_percent_of_the_mean_size": 7.9, "mean_absolute_difference_in_changes_between_members_as_percent_of_their_mean_size": 18.3}, "rev-vdW-DF2 against r²SCAN+rVV10": {"on_each_member's_sign": {"agree": 2, "disagree": 0}, "on_each_pair's_order": {"agree": 1, "disagree": 0}, "mean_difference": -0.31, "mean_absolute_difference_as_percent_of_the_mean_size": 25.6, "mean_absolute_difference_in_changes_between_members_as_percent_of_their_mean_size": 19.5}, "ωB97M-V against r²SCAN+rVV10": {"on_each_member's_sign": {"agree": 2, "disagree": 0}, "on_each_pair's_order": {"agree": 1, "disagree": 0}, "mean_difference": -0.095, "mean_absolute_difference_as_percent_of_the_mean_size": 7.9, "mean_absolute_difference_in_changes_between_members_as_percent_of_their_mean_size": 3.7}, "RPBE against r²SCAN+rVV10": {"on_each_member's_sign": {"agree": 2, "disagree": 0}, "on_each_pair's_order": {"agree": 1, "disagree": 0}, "mean_difference": -0.725, "mean_absolute_difference_as_percent_of_the_mean_size": 59.9, "mean_absolute_difference_in_changes_between_members_as_percent_of_their_mean_size": 79.3}}}]}